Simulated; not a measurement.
{"formula": "Cs4La6OsBr13", "space_group": "P-1", "property": "orbital make-up of the electronic states", "method": {"name": "r²SCAN+rVV10, with Löwdin's projections of the states", "program": "our DFT code", "known_error": "In our tests on 61 crystals, our DFT code and VASP agreed within 0.05 eV on a centre and 1 point on a share nine times in ten, but another choice of orbitals often changes a share by 10 to 60% of itself, and typically moves a centre by 0.1 eV, or by 0.3 for an early metal's d and 0.7 for a metal's p."}, "notes": ["Our DFT code projects the states on free atoms' orbitals, made orthogonal by Löwdin's method, and our own script averages over energy, so counts and shares are approximate.", "A shell's centre is the mean energy of the middle 80% of its filled states, over all its element's atoms, and its marks are the means around their 10% and 90% points. Its count includes its share of the bonds, so a formally empty shell has one too.", "Energies are from the valence-band top, and states are counted down to −12 eV, or −17 for Cs 5p, La 5d and Br 4p. A shell may have gaps between its marks, so its centre is a mean and needn't be a level. Weight in a distant band can pull a mark far out, and the centre too.", "The shares of the highest filled and the lowest empty state are means over any states that are degenerate with them. Those within 0.3 eV can differ, since a flatter band nearby can outweigh that state.", "The rest of the states lies in shells that aren't named, such as most elements' outer s, or in no orbital, as between the atoms. Most metals' empty p shells aren't projected on, so their neighbours' counts and shares take in part of that weight.", "The empty d shell of Cs isn't projected on, so the other atoms' shares take in part of that weight.", "The d shell of La is wide enough to take in part of the neighbours' states, so its weight in the filled states can be too high.", "The f shell of La is empty in the free atom, so its count is mixed in from other states, and its weight in the filled states depends much on the projection.", "r²SCAN puts the empty f levels of La too low, so their share of the lowest empty states can be too high.", "These states are calculated without spin–orbit coupling, which would split Br 4p, Cs 5p and Os 5d.", "The remaining notes are on the crystal's structure and ground state.", "r²SCAN+rVV10 can choose the wrong magnetic order, or give one to a crystal that really has none."], "caution": "The crystal's structure or ground state is in some doubt; see the notes after the results.", "structure": {"cell": {"a": 9.374, "b": 9.579, "c": 12.011, "alpha": 68.58, "beta": 67.83, "gamma": 87.9}, "sites": [["Cs", "2i", 0.2855, 0.7177, 0.4977], ["Cs", "2i", 0.338, 0.326, 0.2737], ["La", "2i", 0.0302, 0.0179, 0.7502], ["La", "2i", 0.0236, 0.3209, 0.907], ["La", "2i", 0.3129, 0.0145, 0.9206], ["Os", "1a", 0, 0, 0], ["Br", "1b", 0, 0, 0.5], ["Br", "2i", 0.0043, 0.3265, 0.1725], ["Br", "2i", 0.0456, 0.3591, 0.6312], ["Br", "2i", 0.3258, 0.6704, 0.0129], ["Br", "2i", 0.3205, 0.9993, 0.1806], ["Br", "2i", 0.3746, -0.0047, 0.6551], ["Br", "2i", 0.3834, 0.3713, 0.7644]], "relaxed_in": "r²SCAN+rVV10", "starting_structure": "a guess, made by putting other elements into another crystal's structure, and relaxing or resizing it with learned potentials"}, "values": {"filled_shells": {"Cs 5p": {"electrons_per_atom": 6.0, "centre_eV": -10.98, "lower_mark_eV": -11.0, "upper_mark_eV": -10.9}, "La 5d": {"electrons_per_atom": 1.9, "centre_eV": -3.08, "lower_mark_eV": -6.0, "upper_mark_eV": -0.3}, "La 4f": {"electrons_per_atom": 0.2, "centre_eV": -3.06, "lower_mark_eV": -5.5, "upper_mark_eV": -0.3}, "Os 5d": {"electrons_per_atom": 6.7, "centre_eV": -2.56, "lower_mark_eV": -3.0, "upper_mark_eV": -2.1}, "Br 4p": {"electrons_per_atom": 5.5, "centre_eV": -5.34, "lower_mark_eV": -6.1, "upper_mark_eV": -4.7}}, "shares_within_0.3_eV_of_the_valence_band_top_percent": {"La 5d": 75, "Br 4p": 5, "La 4f": 5, "the rest": 15}, "shares_within_0.3_eV_of_the_conduction_band_bottom_percent": {"La 5d": 74, "La 4f": 5, "Br 4p": 5, "the rest": 16}, "shares_of_the_highest_filled_state_percent": {"La 5d": 71, "La 4f": 8, "Br 4p": 6, "the rest": 15}, "shares_of_the_lowest_empty_state_percent": {"La 5d": 75, "Br 4p": 4, "La 4f": 4, "the rest": 17}, "other_spins_edge_below_the_valence_band_top_eV": 0.16, "other_spins_edge_above_the_conduction_band_bottom_eV": 0.36, "top_and_bottom_have_opposite_spins": false}, "ground_state": {"method": "r²SCAN+rVV10", "program": "our DFT code", "energy_above_hull_meV_per_atom": 0, "magnetic_order": "ferromagnetic", "kind_of_order_is_decided_in_this_method": false}, "notes_on_the_results": {"notes": ["The highest energy at which Cs 5p holds most of the states is −10.90 eV, and the next band begins 4.40 eV above that.", "The remaining notes are on the crystal's structure and ground state.", "The magnetic order is undecided, since a rougher run with opposed spins, which are slight within the atomic spheres, ended near or below parallel spins and wasn't followed up.", "In r²SCAN+rVV10, a gap as narrow as this crystal's is often half the real one, or less."]}, "run_times": {"this_property": ["Our DFT code, r²SCAN+rVV10 single point with density of states (24 atoms, 4×4×4 k-mesh, 294-point k-mesh for the density of states, spin-polarised): 11 min on 16 vCPUs (Intel Xeon)."]}}